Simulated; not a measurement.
{"series": "Sn clusters on Co(0001)", "what_changes": "the number of atoms", "about": "These values are gathered from the members' own records, and the series may have further members that aren't given here. A pair of members is compared in the methods that have both. The methods disagree on it if two put it in opposite orders, each by more than any stated margin, and it's otherwise too close to tell if one is within that margin. Signs are counted likewise. A percentage is null where the mean size is within the margin. Agreement between methods doesn't show that they're right.", "quantities": [{"quantity": "heaped less flat, for the whole cluster (positive if flat is lower), in eV", "methods_and_checks": ["Slab DFT in our DFT code, on the lowest flat and heaped clusters that a search with learned potentials and DFT found. Each semilocal method relaxed those, and any hybrid's or VASP's values are single points. A positive binding is a gain. One that breaks or much stretches a bond of the slab counts as reacted, and is used only where no other was found, or where most clusters react. A cluster is heaped if an atom sits on top of others, or stands over 1.2 Å above one and clearly further from the slab, so an upright one counts. Any other is called flat, and can be tilted, puckered or even three-dimensional. Either may be a saddle. This method missed our own marks against measurements. In r²SCAN+rVV10, dimers' binding on metals had a median error of 47% (0.09 eV; always guessing the measured median gives 34%), too strong in 6 of 14, with the right sign in 10 of 11 changes over 0.1 eV. Lone atoms' binding, nearly all on metals, had a median error of 26% (0.53 eV; always guessing the measured median gives 15%), too strong in 21 of 26, with the right sign in 48 of 62 changes over 0.1 eV. Whether the flat cluster of six is the lower gave the observed wetting in 50 of 59 pairs, and wrongly said 'wets' in 9 and 'does not wet' in 0, while guessing that metals alone are wetted gets 50. No nitride, silica or passivated face was among these. The search can miss a form's lowest cluster, and the slab, its mesh or a sheet's cell can be too small. A search of twice the effort from another seed, on 25 random pairs whose surface mostly stays intact, ended over 0.1 eV lower for 8 of 129 structures and as much higher for 1 (by at most 1.2 eV, or 11% of that one's binding against free atoms). It found 6 forms that the first hadn't, and missed 3. With a denser mesh (and a metal one layer thicker) or a wider sheet, the binding per atom of 12 clusters of four against free atoms moved by at most 0.09 eV (2%). Heaped less flat moved by at most 0.11 eV (10% of its mean size), but for one case whose new search missed the lowest heap, by 2.0 eV."], "members": [{"member": "2 atoms", "RPBE": 2.1, "r²SCAN+rVV10": 2.46}, {"member": "3 atoms", "RPBE": 1.46, "r²SCAN+rVV10": 1.73}, {"member": "4 atoms", "RPBE": 0.97, "r²SCAN+rVV10": 1.19}], "agreement": {"margin": 0.05, "r²SCAN+rVV10 against RPBE": {"on_each_member's_sign": {"agree": 3, "disagree": 0}, "on_each_pair's_order": {"agree": 3, "disagree": 0}, "mean_difference": 0.283, "mean_absolute_difference_as_percent_of_the_mean_size": 18.8, "mean_absolute_difference_in_changes_between_members_as_percent_of_their_mean_size": 12.4}}}, {"quantity": "binding of the last atom, against a lone adatom, in eV", "methods_and_checks": ["Slab DFT in our DFT code, on the lowest flat and heaped clusters that a search with learned potentials and DFT found. Each semilocal method relaxed those, and any hybrid's or VASP's values are single points. A positive binding is a gain. One that breaks or much stretches a bond of the slab counts as reacted, and is used only where no other was found, or where most clusters react. A cluster is heaped if an atom sits on top of others, or stands over 1.2 Å above one and clearly further from the slab, so an upright one counts. Any other is called flat, and can be tilted, puckered or even three-dimensional. Either may be a saddle. This method missed our own marks against measurements. In r²SCAN+rVV10, dimers' binding on metals had a median error of 47% (0.09 eV; always guessing the measured median gives 34%), too strong in 6 of 14, with the right sign in 10 of 11 changes over 0.1 eV. Lone atoms' binding, nearly all on metals, had a median error of 26% (0.53 eV; always guessing the measured median gives 15%), too strong in 21 of 26, with the right sign in 48 of 62 changes over 0.1 eV. Whether the flat cluster of six is the lower gave the observed wetting in 50 of 59 pairs, and wrongly said 'wets' in 9 and 'does not wet' in 0, while guessing that metals alone are wetted gets 50. No nitride, silica or passivated face was among these. The search can miss a form's lowest cluster, and the slab, its mesh or a sheet's cell can be too small. A search of twice the effort from another seed, on 25 random pairs whose surface mostly stays intact, ended over 0.1 eV lower for 8 of 129 structures and as much higher for 1 (by at most 1.2 eV, or 11% of that one's binding against free atoms). It found 6 forms that the first hadn't, and missed 3. With a denser mesh (and a metal one layer thicker) or a wider sheet, the binding per atom of 12 clusters of four against free atoms moved by at most 0.09 eV (2%). Heaped less flat moved by at most 0.11 eV (10% of its mean size), but for one case whose new search missed the lowest heap, by 2.0 eV."], "members": [{"member": "2 atoms", "RPBE": 0.22, "r²SCAN+rVV10": 0.06}, {"member": "3 atoms", "RPBE": 0.28, "r²SCAN+rVV10": 0.17}, {"member": "4 atoms", "RPBE": 0.21, "r²SCAN+rVV10": 0.16}], "agreement": {"margin": 0.05, "r²SCAN+rVV10 against RPBE": {"on_each_member's_sign": {"agree": 3, "disagree": 0}, "on_each_pair's_order": {"agree": 1, "disagree": 0, "too_close_to_tell": 2}, "mean_difference": -0.107, "mean_absolute_difference_as_percent_of_the_mean_size": 45.1, "mean_absolute_difference_in_changes_between_members_as_percent_of_their_mean_size": null}}}]}